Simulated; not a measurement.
{"subject": "a clean grain boundary", "material": "Ge (diamond)", "boundary": "Σ3 (11-1)/(-1-15)[1-10] asymmetric tilt boundary", "method": "Plane-wave PAW DFT in our DFT code, at 0 K, without vibrations or spin–orbit coupling. The cell is a periodic bicrystal of 60 atoms, with two equivalent boundaries about 17 Å apart. r²SCAN relaxed its atoms (to 0.01 eV/Å, from a shaken start in place of the program's test for saddles) and its third vector, with the other two held at r²SCAN's bulk lattice. The boundary's energy is the bicrystal's excess over the perfect crystal, on the same k-points in the plane. The work of separation is the energy to part one boundary into two faces in 2 times its repeat, so it has no plastic work and no larger reconstruction. The faces are as the cut leaves them, and may keep part of the boundary. They may also be rough, or rebuild within that repeat as they relax. r²SCAN relaxed the faces on a coarser mesh, and their energy is on one as fine as the bicrystal's. Wherever its k-points in the plane aren't the bicrystal's, the work counts from a further single point of the bicrystal on them. The values in HSE06 and PBEsol are single points on r²SCAN's structures, scaled evenly to each method's own bulk volume. The bicrystal's mesh has 9 k-points (7 in HSE06), a Gaussian smearing of 0.01 eV is extrapolated to none, and the smooth cutoff's middle is 450 eV in r²SCAN, 300 eV in HSE06 and 450 eV in PBEsol. The search for lower electronic states was on for these energies.", "search": "Potentials only proposed the structures. 2,846 trials, many with annealing, varied the grains' slide and the boundary's number of atoms, in repeats of up to 2 coincidence cells. Most ran on Tersoff's and Kumagai's potentials for silicon, scaled to this lattice, and the learned potential PET-MAD ranked the best. The first two searches, which were independent, ended on the same energy. r²SCAN relaxed 6 candidates, and this is the lowest that ended soundly, or the simplest within 0.003 J/m² plus 0.7% of it. The cut is the weakest that the potential found in 507 trials, in the boundary's own repeat and a larger one. It tried flat and wavy cuts, and others from annealing which side each atom goes to, on a fitted count of broken bonds.", "lab_check": "Our energies of semiconductors' boundaries have no lab check, as we found no usable measurement in Si or Ge.", "our_tests": "These are of samples from all our crystals. Of 62 boundaries searched again, about three times as long and from other seeds, 4 fell by 3 to 5% in energy and no other by over 1%. In 30, grains 1.7 times as thick changed the energy by 1.3% on average (at most 6.5%), and the excess volume by 0.03 Å (10% of its mean). Relaxing 13 again, with no symmetry and the program's own tolerances and test for saddles, left 12 within 0.5%, while one grain of the other transformed. On six, VASP's r²SCAN was within 3% of our DFT code's in the work of separation, and in the energy within 4%, or 0.003 J/m² for a twin of 0.02.", "doubts": ["Its work of separation is an upper bound, as a larger repeat or a further search may find a weaker cut.", "Some of these results are doubtful; see the notes after them."], "geometry": {"disorientation_deg": 60, "lower_grain's_directions": {"x": "[1-10]", "y": "[-1-1-2]"}, "r²SCAN_lattice_constants_A": [5.677, 5.677, 5.677], "in_series": ["the misorientation of the (111) twin, on other planes through [1-10], at 70.5° (the plane's inclination to (111))"]}, "boundary_energy_J_m2": {"r²SCAN": 0.624, "HSE06": 0.616, "PBEsol": 0.523}, "work_of_separation_J_m2": {"r²SCAN": 1.72, "HSE06": 1.68, "PBEsol": 1.57}, "agreement": "The methods agree on the sign of the boundary's energy, and span 16% of r²SCAN's value. The methods agree on the sign of the work of separation, and span 9% of r²SCAN's value.", "r²SCAN_plain_faces": {"about": "r²SCAN relaxed the perfect crystal's slab, 14 Å thick or more and in its smallest repeat, at the flat cut on this plane that the potential found weakest. Where the grains' planes differ, it's the mean of their two slabs. They weren't rebuilt, and here lie well above the faces that the boundary's own cut leaves. The work to those faces is the work of that cleaving less the boundary's energy.", "work_of_cleaving_the_perfect_crystal_J_m2": 2.62, "work_of_separation_to_those_faces_J_m2": 2.0}, "r²SCAN_form": {"about": "A bond joins atoms within 3.07 Å. An atom is disturbed if its nearest shells, of twelve or more atoms, lie, as a root mean square, over a tenth of the shortest bond from their places in either grain. A hole's radius is the distance from its middle to the nearest nucleus. Counts are for one boundary.", "excess_volume_A3_per_A2": 0.18, "repeat_in_coincidence_cells": 1, "repeat's_area_A2": 41.9, "the_boundary's_plane_is": "no mirror or glide plane", "disturbed_atoms_per_nm2": 38.2, "net_bonds_missing_per_nm2": 0.0, "bonds_cut_in_separation_per_nm2": 9.6, "shortest_distances_A": {"bicrystal": {"Ge–Ge": 2.41}, "bulk": {"Ge–Ge": 2.46}}, "roomiest_hole's_radius_A": {"bicrystal": 2.85, "bulk": 2.46}}, "r²SCAN_sites": {"about": "The 12 most disturbed of the boundary's unlike sites, and then the bulk's.", "columns": ["element", "height_over_the_boundary_A", "in_each_repeat", "bonds", "shortest_bond_A", "mean_bond_A", "voronoi_volume_A3", "bader_charge_e"], "rows": [["Ge", -0.34, 1, 4, 2.43, 2.51, 24.5, 0.0], ["Ge", -0.48, 1, 4, 2.43, 2.48, 22.3, 0.0], ["Ge", 0.93, 1, 4, 2.43, 2.49, 23.6, -0.02], ["Ge", -0.01, 1, 4, 2.49, 2.51, 24.8, 0.01], ["Ge", 1.07, 1, 4, 2.45, 2.48, 23.9, -0.01], ["Ge", 2.36, 1, 4, 2.42, 2.45, 22.1, -0.02], ["Ge", -2.62, 1, 4, 2.47, 2.49, 24.7, -0.01], ["Ge", 1.7, 1, 4, 2.46, 2.5, 24.1, 0.03], ["Ge", -2.47, 1, 4, 2.45, 2.48, 23.9, 0.01], ["Ge", -2.77, 1, 4, 2.43, 2.44, 22.8, -0.03], ["Ge", -3.63, 1, 4, 2.42, 2.45, 22.2, -0.02], ["Ge", 3.2, 1, 4, 2.41, 2.43, 21.6, -0.03], ["Ge", "bulk", null, 4, 2.46, 2.46, 22.9, 0.0]]}, "band_edges_eV": {"about": "The bicrystal's levels are of its sampled k-points alone, which can miss their extremes by tenths of an eV, and a level within about 0.05 eV of an edge can't be told from it. The grains' edges are the perfect crystal's, aligned by the potentials at the atoms in their middles, and where the grains differ, the edge nearer to midgap is taken, and their offset alone narrows the cell's gap. A level beyond its edge, or a gap wider than the crystal's, comes from that sampling or the thin grains, and means only that no level was found in the gap there.", "r²SCAN": {"gap": 0.5, "the_perfect_crystal's_gap": 0.35, "highest_filled_level_over_the_valence_edge": -0.17, "lowest_empty_level_over_the_conduction_edge": -0.01}, "HSE06": {"gap": 0.81, "the_perfect_crystal's_gap": 0.71, "highest_filled_level_over_the_valence_edge": -0.17, "lowest_empty_level_over_the_conduction_edge": -0.07}}, "r²SCAN_other_forms": [{"repeat_in_coincidence_cells": 2, "boundary_energy_J_m2": 0.62, "excess_volume_A3_per_A2": 0.42}, {"repeat_in_coincidence_cells": 2, "boundary_energy_J_m2": 0.633, "excess_volume_A3_per_A2": 0.18}], "r²SCAN_structure": {"about": "The relaxed bicrystal, in Cartesian Å. One boundary lies at z = 16.57, and the other at about 1.", "cell": [[4.014, 0.0, 0.0], [2.007, 10.429, 0.0], [-1.028, 1.492, 33.143]], "atoms": ["Ge 0.49 1.07 0.67", "Ge 1.76 5.80 1.00", "Ge 3.67 7.30 1.14", "Ge 0.12 1.13 3.13", "Ge 1.93 4.71 3.28", "Ge 3.98 8.04 3.43", "Ge 2.10 2.32 3.95", "Ge 1.99 9.28 4.08", "Ge 3.94 5.75 4.29", "Ge 2.06 2.31 6.46", "Ge 1.99 9.30 6.54", "Ge 3.98 5.78 6.71", "Ge 4.06 3.43 7.36", "Ge 4.01 10.44 7.37", "Ge 1.97 7.00 7.43", "Ge 4.05 3.43 9.80", "Ge 4.02 10.42 9.86", "Ge 1.96 7.00 9.88", "Ge 2.04 4.65 10.53", "Ge 0.01 1.13 10.69", "Ge 3.96 8.11 10.77", "Ge 2.08 4.68 12.94", "Ge 0.02 1.15 13.15", "Ge 3.92 8.11 13.28", "Ge 2.04 2.39 13.80", "Ge 4.09 5.72 13.95", "Ge 1.88 9.29 14.10", "Ge 2.36 3.13 16.09", "Ge 4.26 4.63 16.23", "Ge 1.51 9.36 16.57", "Ge 3.25 1.29 17.50", "Ge 3.52 8.36 17.64", "Ge 3.69 5.96 18.27", "Ge 1.29 1.40 18.93", "Ge 1.64 5.48 19.69", "Ge 3.40 9.56 19.77", "Ge 1.47 3.17 20.61", "Ge 1.41 9.17 21.08", "Ge 1.52 6.84 21.77", "Ge 3.48 2.74 22.00", "Ge 1.50 10.84 22.86", "Ge 3.52 6.48 23.15", "Ge 3.46 4.19 24.00", "Ge 3.51 10.44 24.21", "Ge 3.54 8.11 25.00", "Ge 1.45 3.81 25.37", "Ge 1.48 1.48 26.17", "Ge 1.53 7.73 26.38", "Ge 1.47 5.44 27.23", "Ge 1.49 11.51 27.52", "Ge 1.52 9.18 28.38", "Ge 3.47 5.08 28.60", "Ge -0.43 2.75 29.30", "Ge 3.52 8.75 29.76", "Ge 1.59 2.36 30.60", "Ge 3.36 6.44 30.68", "Ge 3.70 10.52 31.45", "Ge 1.30 5.96 32.10", "Ge 1.48 3.56 32.74", "Ge 1.74 10.63 32.87"]}, "notes_on_the_results": {"doubts": ["The grains are distorted even in their middles (an atom's neighbours lie up to 0.13 Å from their places), so the two boundaries interact. ", "Its other forms may differ from it only in their grains' thickness."]}, "run_times": ["search for the boundary's low forms, on Tersoff's potential for silicon (in LAMMPS) and the learned potential PET-MAD, 2 runs: 895 to 997 s each on 16 vCPUs (AMD EPYC).", "search for the boundary's low forms, on Kumagai's potential for silicon (in LAMMPS) and the learned potential PET-MAD, 2 runs: 827 to 1,032 s each on 16 vCPUs (AMD EPYC).", "r²SCAN relaxation of the bulk, in our DFT code (2 atoms): 6 s on 16 vCPUs (AMD EPYC).", "r²SCAN relaxation of one form of the boundary, with single points of it and of the perfect crystal, in our DFT code, 6 runs (60 to 132 atoms): 138 to 405 s each on 16 vCPUs (AMD EPYC, AMD EPYC 9755, Intel Xeon).", "r²SCAN single points of the bicrystal and the perfect crystal, in our DFT code, 3 runs (60 to 120 atoms): 167 to 858 s each on 16 vCPUs (AMD EPYC, Intel Xeon).", "search for the weakest cut, on the learned potential PET-MAD, 2 runs (60 to 120 atoms): 75 to 102 s each on 16 vCPUs (AMD EPYC).", "r²SCAN relaxation and single point of the cleaved cell, in our DFT code (60 atoms): 1,310 s on 16 vCPUs (Intel Xeon).", "search for the weakest cut, by annealing on broken bonds and then on the learned potential PET-MAD, 2 runs (60 to 120 atoms): 147 to 185 s each on 16 vCPUs (AMD EPYC, Intel Xeon).", "r²SCAN relaxation and single point of the cleaved cell, in our DFT code (120 atoms): 28 s on one H100.", "r²SCAN single point of the bicrystal, on the k-points of its wider cleaved cell, in our DFT code (60 atoms): 10 s on one H100.", "HSE06 relaxation of the bulk, in our DFT code (2 atoms): 26 s on 16 vCPUs (AMD EPYC).", "HSE06 single points of the bicrystal and the perfect crystal, in our DFT code (60 atoms): 41 s on one H100.", "HSE06 single point of the cleaved cell, in our DFT code (120 atoms): 56 s on one H100.", "HSE06 single point of the bicrystal, on the k-points of its wider cleaved cell, in our DFT code (60 atoms): 23 s on one H100.", "PBEsol relaxation of the bulk, in our DFT code (2 atoms): 5 s on 16 vCPUs (AMD EPYC).", "PBEsol single points of the bicrystal and the perfect crystal, in our DFT code (60 atoms): 113 s on 16 vCPUs (AMD EPYC).", "PBEsol single point of the cleaved cell, in our DFT code (120 atoms): 20 s on one H100.", "PBEsol single point of the bicrystal, on the k-points of its wider cleaved cell, in our DFT code (60 atoms): 15 s on one H100.", "search for the perfect crystal's weakest flat cut, on the learned potential PET-MAD (10 atoms): 28 s on 8 vCPUs (AMD EPYC).", "r²SCAN relaxation and single point of the cleaved cell, in our DFT code, 2 runs (10 to 26 atoms): 201 to 1,794 s each on 8 vCPUs (Intel Xeon)."]}